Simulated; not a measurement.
{"formula": "YZrRh2", "space_group": "P4/mmm", "property": "Bader charges", "method": {"name": "r²SCAN, with Bader's analysis of the density", "program": "our DFT code", "known_error": "In our tests on over 100 crystals, our DFT code's and VASP's mean charges of an element differed by 0.01 e in the median, and by about 0.3 e at most, in perchlorates, where our DFT code's match a calculation with all the electrons."}, "notes": ["A Bader charge is not an oxidation state: in a salt it's usually smaller, and in an alloy it also counts how the atoms share the space.", "Our own script averages the atoms' charges, and gives any maximum of the density on a bond between two like atoms of a non-metal or metalloid to those atoms.", "Electrons between the atoms, as in an electride, count as an atom's unless the density has a maximum there."], "structure": {"cell": {"a": 3.298, "c": 6.954}, "sites": [["Y", "1a", 0, 0, 0], ["Zr", "1b", 0, 0, 0.5], ["Rh", "2h", 0.5, 0.5, 0.2772]], "relaxed_in": "r²SCAN", "starting_structure": "a guess, made by putting other elements into a known structure and scaling its cell"}, "values": {"mean_charges_e": {"Y": 1.6, "Zr": 1.64, "Rh": -1.62}, "mean_basin_volumes_Å3": {"Y": 14.9, "Zr": 13.2, "Rh": 23.8}}, "ground_state": {"method": "r²SCAN", "program": "our DFT code", "energy_above_hull_meV_per_atom": 16, "magnetic_order": "none"}, "run_times": {"this_property": ["Our DFT code, r²SCAN single point with Bader charges (4 atoms, 2,744 k-points): 22 s on 4 vCPUs (AMD EPYC)."]}}